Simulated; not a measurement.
{"formula": "Rb3GdSi2O7", "space_group": "P6_3/mmc", "property": "orbital make-up of the electronic states", "method": {"name": "r²SCAN, with Löwdin's projections of the states", "program": "our DFT code", "known_error": "In our tests on 61 crystals, our DFT code and VASP agreed within 0.05 eV on a centre and 1 point on a share nine times in ten, but another choice of orbitals often changes a share by 10 to 60% of itself, and typically moves a centre by 0.1 eV, or by 0.3 for an early metal's d and 0.7 for a metal's p."}, "notes": ["Our DFT code projects the states on free atoms' orbitals, made orthogonal by Löwdin's method, and our own script averages over energy, so counts and shares are approximate.", "A shell's centre is the mean energy of the middle 80% of its filled states, over all its element's atoms, and its marks are the means around their 10% and 90% points. Its count includes its share of the bonds, so a formally empty shell has one too.", "What a shell has below the lowest energy that is counted, as in the 2s bands of N, O and F, is left out, so its count can be short.", "r²SCAN puts Gd's filled 4f states about 3 eV too high, and its empty ones too low.", "Energies are from the valence-band top, and states are counted down to −12 eV, or −17 for Rb 4p. A shell may have gaps between its marks, so its centre is a mean and needn't be a level. Weight in a distant band can pull a mark far out, and the centre too.", "The shares of the highest filled and the lowest empty state are means over any states that are degenerate with them. Those within 0.3 eV can differ, since a flatter band nearby can outweigh that state.", "The d shell of Gd is wide enough to take in part of the neighbours' states, so its weight in the filled states can be too high.", "These states are calculated without spin–orbit coupling, which would split Gd 4f and Rb 4p.", "The remaining notes are on the crystal's structure and ground state.", "The gap in r²SCAN is typically 20 to 30% too narrow, by our tests.", "r²SCAN can choose the wrong magnetic order, or give one to a crystal that really has none."], "caution": "Some of these results are doubtful; see the notes after them.", "structure": {"cell": {"a": 5.908, "c": 14.205}, "sites": [["Rb", "2b", 0, 0, 0.25], ["Rb", "4f", "1/3", "2/3", 0.596], ["Gd", "2a", 0, 0, 0], ["Si", "4f", "1/3", "2/3", 0.1327], ["O", "2c", "1/3", "2/3", 0.25], ["O", "12k", 0.1826, 0.3652, 0.0962]], "relaxed_in": "r²SCAN", "starting_structure": "a guess, made by putting other elements into another crystal's structure, and relaxing or resizing it with learned potentials"}, "values": {"filled_shells": {"Rb 4p": {"electrons_per_atom": 5.9, "centre_eV": -9.17, "lower_mark_eV": -9.4, "upper_mark_eV": -9.0}, "Gd 5d": {"electrons_per_atom": 1.3, "centre_eV": -2.73, "lower_mark_eV": -6.3, "upper_mark_eV": -0.9}, "Gd 4f": {"electrons_per_atom": 7.1, "centre_eV": -2.14, "lower_mark_eV": -2.5, "upper_mark_eV": -1.5}, "Si 3p": {"electrons_per_atom": 0.9, "centre_eV": -3.74, "lower_mark_eV": -7.0, "upper_mark_eV": -1.7}, "O 2p": {"electrons_per_atom": 5.2, "centre_eV": -2.01, "lower_mark_eV": -4.9, "upper_mark_eV": -0.4}}, "shares_within_0.3_eV_of_the_valence_band_top_percent": {"O 2p": 96, "Gd 4f": 1, "the rest": 2}, "shares_within_0.3_eV_of_the_conduction_band_bottom_percent": {"Gd 5d": 2, "Si 3p": 2, "O 2p": 2, "Gd 4f": 1, "the rest": 93}, "shares_of_the_highest_filled_state_percent": {"O 2p": 99, "the rest": 1}, "shares_of_the_lowest_empty_state_percent": {"Gd 5d": 3, "Si 3p": 2, "the rest": 95}, "other_spins_edge_below_the_valence_band_top_eV": 0.0, "other_spins_edge_above_the_conduction_band_bottom_eV": 0.03, "top_and_bottom_have_opposite_spins": false}, "ground_state": {"method": "r²SCAN", "program": "our DFT code", "energy_above_hull_meV_per_atom": 0, "magnetic_order": "ferromagnetic", "kind_of_order_is_decided_in_this_method": false}, "notes_on_the_results": {"notes": ["The highest energy at which Rb 4p holds most of the states is −8.89 eV, and the next band begins 1.20 eV above that.", "The rest of the states lies in shells that aren't named, such as most elements' outer s, or in no orbital, as between the atoms. At the conduction-band bottom it is so large that the named shells are a poor description. Most metals' empty p shells aren't projected on, so their neighbours' counts and shares take in part of that weight.", "The remaining notes are on the crystal's structure and ground state.", "The magnetic order is undecided, since the lowest states are too close to rank with confidence."]}, "run_times": {"this_property": ["Our DFT code, r²SCAN single point with density of states (26 atoms, 75 k-points, 484-point k-mesh for the density of states, spin-polarised): 36 s on 16 vCPUs (AMD EPYC)."]}}